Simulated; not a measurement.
{"material": "I4/mmm SnF₄(001) on P4/nmm ThOSe(001)", "family": "junctions of semiconductors and insulators", "design": {"substrate": "ThOSe", "film": "SnF4", "fit": 1}, "method": "One abrupt interface between two stoichiometric slabs in vacuum, at 0 K, with the film strained to the substrate. Indices are on the axes of each space group's standard setting. Each crystal was relaxed beforehand in r²SCAN+rVV10 in VASP. The learned potential PET-MAD ranked its faces and endings, and with D3 chose the arrangement, and but for magnetic metals and some other magnets set the film's thinning and inner displacements and each slab's far face, which DFT holds as they are. r²SCAN+rVV10 in our DFT code (PAW, 480 eV, dipole correction) relaxed up to 6 Å on each side of the interface, and the same atoms of each slab alone, for up to three pairs of endings. The values are those of the pair with the highest work of separation less the cost of its two cuts, which is the potential's less what the bare slabs gain in DFT. Band edges are those of the unstrained bulk crystals in HSE06, plus any spin–orbit shift from r²SCAN in VASP, lined up by the atoms' potentials in each slab's middle, and followed to the interface along any field there.", "check_against_measurements": {"summary": "The valence offsets were compared with published measurements on 103 pairs, whatever face was measured, and the conduction offsets on 40, many of them derived from measured gaps. They were 0.91 and 0.93 eV off (root mean square). Half of the valence offsets were within 0.38 eV, but 19 missed by over 1 eV, and the worst by 3.9 eV. Sorted afterwards, those with a face that is said to be made neutral by a partly filled plane, or with a warning of a field, did no better than predicting no change, and those with a gap of over 6 eV were about 1.2 eV off. The work and the dipole are unchecked. About a fifth of the library was added after this comparison: most of its magnets, ordered alloys and semimetals, every crystal of over 24 atoms, and those with Pr, Nd or a noble gas.", "properties": {"valence offset": {"bar": "missed, with a mean error in a change of 0.92 eV, against a bar of 0.35 and 1.76 for predicting no change", "least_change_taken_as_resolved": "0.95 eV"}, "conduction offset": {"bar": "missed, with a mean error in a change of 0.70 eV, against a bar of 0.35 and 1.42 for predicting no change", "least_change_taken_as_resolved": "0.95 eV"}}}, "known_limit": "Our DFT code often warns that a k-mesh, which is shifted off Γ, lacks the crystal's symmetry. For 107 bulk crystals with that warning, the HSE06 gaps were within 0.1 eV of VASP's. Its effect on the slabs is untested.", "warnings": ["Nothing tests how far the two crystals would react in time, or whether this interface could be grown. Other faces, endings or oxygen contents can give very different values."], "caution": "Some of these results are doubtful; see the notes after them.", "substrate": {"formula": "ThOSe", "space_group": "P4/nmm", "lattice_lengths_A": [4.03, 4.03, 7.042], "face": "(001)", "cells_in_the_ending": 1, "outer_planes_before_relaxing": "Se, Th at 1.2 Å, O₂ at 2.5 Å", "on_the_relaxed_bare_face": "each element's outermost atom lies at a depth of 0.0 Å for Se, 1.3 Å for Th and 2.6 Å for O", "hse06_gap_eV": 1.31, "r2scan_rvv10_gap_without_spin_orbit_coupling_eV": 1.17, "spin_orbit_coupling_included": true, "bare_ionisation_energy_eV": 6.3, "bare_electron_affinity_eV": 4.99}, "film": {"formula": "SnF4", "space_group": "I4/mmm", "lattice_lengths_A": [4.065, 4.065, 7.606], "face": "(001)", "cells_in_the_ending": 1, "outer_planes_before_relaxing": "F, SnF₂ at 1.9 Å", "on_the_relaxed_bare_face": "each element's outermost atom lies at a depth of 0.0 Å for F and 1.9 Å for Sn", "note": "The lattice lengths are the unstrained crystal's, and the bare levels the strained film's.", "hse06_gap_eV": 5.54, "r2scan_rvv10_gap_without_spin_orbit_coupling_eV": 4.07, "spin_orbit_coupling_included": true, "bare_ionisation_energy_eV": 12.58, "bare_electron_affinity_eV": 7.04}, "fit": "1 cell of SnF₄(001) on 1 of ThOSe(001), with [010] along [100], in 16.2 Å² and 49 atoms; the film is strained by −0.9% and −0.9% in the plane and +0.3% along its normal", "values": {"valence_offset_eV": -5.61, "conduction_offset_eV": -1.38, "work_of_separation_J_per_m2": 0.66, "shortest_distance_across_A": 2.57, "interface_dipole_eV": 0.67, "alignment": "a broken gap (type III), with the lower conduction edge in SnF₄ and the higher valence edge in ThOSe"}, "standard_errors": {"valence_offset_eV": 0.2, "conduction_offset_eV": 0.2, "interface_dipole_eV": 0.2}, "definitions": {"valence_offset_eV": "The film's valence edge less the substrate's.", "conduction_offset_eV": "The film's conduction edge less the substrate's.", "work_of_separation_J_per_m2": "The energy to part the interface into two relaxed slabs, with the film still strained.", "shortest_distance_across_A": "The shortest distance between an atom of the substrate and one of the film.", "interface_dipole_eV": "How far joining raises the film's levels against the substrate's, from where a common vacuum level puts them.", "standard_errors": "Rough allowances for tied endings, a field in a slab, charge in r²SCAN's bands or a semimetal's gap on the k-mesh. They aren't statistical, and leave out the method's own error."}, "search": ["the learned potential PET-MAD, with D3's dispersion, relaxed 32 placings, and has a work of separation of 1.09 J/m² for this one", "ThOSe ends, before relaxing and in one cell of its face, in Se, Th at 1.2 Å, O₂ at 2.5 Å", "SnF₄ ends, before relaxing and in one cell of its face, in F, SnF₂ at 1.9 Å"], "other_endings": [], "bonding": "shortest distance across 2.57 Å (F–Th, the film's atom first); contacts within 1.17 times their covalent radii and 0.7 Å of both atoms' shortest: F–Th 6.2 per nm² at 2.57 Å", "structure": {"cell_A": [[4.03, 0.0, 0.0], [0.0, 4.03, 0.0], [0.0, 0.0, 60.48]], "symbols": "Se Th O O Th Se Se Th O O Th Se Se Th O O Th Se Se Th O O Th Se F Sn F F F F Sn F F F F Sn F F F F Sn F F F F Sn F F F", "substrate_atoms": 24, "positions_from_the_learned_potential_A": [[2.01, 0.0, 6.88], [4.03, 2.01, 8.16], [0.0, 4.03, 9.45], [2.02, 2.02, 9.46], [2.02, 0.0, 10.78], [0.0, 2.02, 11.98], [2.02, 0.0, 13.93], [0.0, 2.02, 15.15], [0.0, 0.0, 16.48], [2.02, 2.02, 16.48], [2.02, 0.0, 17.8], [0.0, 2.02, 19.03], [2.02, 0.0, 20.97], [0.0, 2.02, 22.19], [0.0, 0.0, 23.52], [2.02, 2.02, 23.52], [2.02, 0.0, 24.84], [0.0, 2.02, 26.07], [2.02, 0.0, 28.01], [0.0, 2.01, 29.28], [0.0, 4.03, 30.55], [2.02, 2.01, 30.55], [2.02, 4.03, 31.91], [0.0, 2.01, 33.07], [2.02, 4.03, 53.6], [2.03, 4.03, 51.72], [0.02, 4.03, 51.74], [2.04, 2.01, 51.74], [2.03, 0.0, 49.83], [0.02, 2.01, 49.7], [0.02, 2.01, 47.81], [2.04, 2.01, 47.81], [0.02, 4.03, 47.81], [0.02, 2.01, 45.91], [2.03, 4.03, 45.9], [2.04, 4.03, 44.0], [0.02, 4.03, 44.0], [2.03, 2.01, 44.0], [2.04, 4.03, 42.09], [0.02, 2.01, 42.09], [0.02, 2.01, 40.18], [2.04, 2.01, 40.18], [0.02, 4.03, 40.18], [0.02, 2.01, 38.26], [2.03, 4.03, 38.3], [2.03, 0.0, 36.41], [0.01, 0.0, 36.23], [2.02, 2.02, 36.23], [2.02, 0.0, 34.46]], "relaxed_positions_A": [[2.01, 0.0, 6.88], [4.03, 2.01, 8.16], [0.0, 4.03, 9.45], [2.02, 2.02, 9.46], [2.02, 0.0, 10.78], [0.0, 2.02, 11.98], [2.02, 0.0, 13.93], [0.0, 2.02, 15.15], [0.0, 0.0, 16.48], [2.02, 2.02, 16.48], [2.02, 0.0, 17.8], [0.0, 2.02, 19.03], [2.02, 0.0, 20.97], [0.0, 2.02, 22.19], [0.0, 0.0, 23.52], [2.02, 2.02, 23.52], [2.02, 0.0, 24.84], [0.0, 2.02, 26.07], [2.02, 0.0, 28.01], [0.0, 2.02, 29.25], [0.0, 4.03, 30.55], [2.02, 2.01, 30.55], [2.02, 4.03, 31.89], [0.0, 2.01, 33.13], [2.01, 4.03, 53.59], [2.02, 4.03, 51.71], [0.01, 4.03, 51.73], [2.03, 2.01, 51.72], [2.02, 0.0, 49.82], [0.01, 2.02, 49.69], [0.01, 2.01, 47.79], [2.03, 2.01, 47.79], [0.01, 4.03, 47.79], [0.01, 2.01, 45.89], [2.03, 4.03, 45.88], [2.03, 4.03, 43.98], [0.01, 4.03, 43.98], [2.03, 2.01, 43.98], [2.03, 4.03, 42.08], [0.01, 2.01, 42.07], [0.01, 2.01, 40.17], [2.03, 2.01, 40.17], [0.01, 4.03, 40.17], [0.01, 2.01, 38.26], [2.03, 4.03, 38.27], [2.02, -0.0, 36.37], [0.01, -0.0, 36.29], [2.02, 2.01, 36.29], [2.02, -0.0, 34.46]], "largest_force_eV_per_A": 0.048}, "notes_on_the_results": {"warnings": ["In r²SCAN's narrower gaps the two crystals' bands overlap, so charge that passes between them may make the offsets too small."]}, "run_times": ["structure search with the learned potential PET-MAD and D3 (49 atoms): 136 s on 16 vCPUs (AMD EPYC).", "r²SCAN+rVV10 potentials and edges of a bulk crystal in our DFT code, 2 runs (5 to 6 atoms): 5 to 6 s each on 16 vCPUs (AMD EPYC).", "HSE06 band edges of a bulk crystal in our DFT code, 2 runs (5 to 6 atoms): 6 to 9 s each on 16 vCPUs (AMD EPYC).", "r²SCAN+rVV10 relaxation of a slab in our DFT code, 3 runs (24 to 49 atoms): 35 to 111 s each on 16 vCPUs (AMD EPYC, Intel Xeon).", "r²SCAN+rVV10 single point of a slab in our DFT code, 3 runs (24 to 49 atoms): 20 to 77 s each on 16 vCPUs (AMD EPYC, Intel Xeon)."]}